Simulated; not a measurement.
{"formula": "Ti2Ni2GeSb", "space_group": "I-42d", "property": "plasma frequency and Fermi velocity", "method": {"name": "r²SCAN", "program": "The DFT code and BoltzTraP2 26.3.1", "known_error": "In our tests on 28 metals, its plasma frequencies missed the measured ones by 13% in the median and were mostly too high, most of all in the magnets Fe and FeSn, at 1.7 and 2.6 times the measured."}, "notes": ["BoltzTraP2 interpolated the bands from 105 irreducible k-points. The sums over the Fermi surface are at 300 K, without spin–orbit coupling. The plasma frequency is Drude's, unscreened. All electrons are taken to have one mean free path λ, which isn't calculated. Correlations that make electrons heavier are left out."], "structure": {"cell": {"a": 5.778, "c": 11.509}, "sites": [["Ti", "8c", 0, 0, 0.2444], ["Ni", "8d", 0.2396, 0.25, 0.125], ["Ge", "4a", 0, 0, 0], ["Sb", "4b", 0, 0, 0.5]], "relaxed_in": "r²SCAN", "starting_structure": "a guess, made by putting other elements into another crystal's structure, and relaxing or resizing it with learned potentials"}, "values": {"plasma_frequency_eV": 2.83, "rms_fermi_velocity_1e5_m_per_s": 3.0, "resistivity_times_mean_free_path_1e-16_ohm_m2": 18.9, "lowest_plasma_frequency_eV": 2.67, "highest_plasma_frequency_eV": 2.91, "resistivity_times_mean_free_path_along_best_axis_1e-16_ohm_m2": 18.0, "resistivity_times_mean_free_path_along_worst_axis_1e-16_ohm_m2": 20.9}, "ground_state": {"method": "r²SCAN", "program": "dft", "energy_above_hull_meV_per_atom": 39, "magnetic_order": "none"}, "notes_on_the_results": {"notes": ["The plasma frequency is 2.91 eV in the ab plane and 2.67 along c, with a root mean square of 2.83. On their own k-mesh, these sums have 0.55 states per eV and atom at the Fermi level.", "The resistivity times λ is 18.0 × 10⁻¹⁶ Ω m² in the ab plane and 20.9 along c, with a harmonic mean of 18.9."]}, "run_times": {"this_property": ["r²SCAN single point with band energies (12 atoms, 245 k-points, bands at 46 k-points): 44 s on 4 vCPUs (AMD EPYC).", "r²SCAN single point with band energies, 2 runs (12 atoms, 245 k-points): 18 s (bands at 105 k-points) and 34 s (bands at 320 k-points) on 16 vCPUs (AMD EPYC).", "BoltzTraP2, band interpolation and Boltzmann transport, 2 runs (12 atoms, 8 bands): 4 s (46 irreducible k-points) and 5 s (105 irreducible k-points) on 4 vCPUs (AMD EPYC).", "Together these used 17 vCPU-minutes."]}}